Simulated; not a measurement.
{"material": "R-3c AlF₃(10-14) on I-42d CuGaTe₂(110)", "family": "junctions of semiconductors and insulators", "design": {"substrate": "CuGaTe2", "film": "AlF3", "fit": 1}, "method": "One abrupt interface between two stoichiometric slabs in vacuum, at 0 K, with the film strained to the substrate. Indices are on the axes of each space group's standard setting. Each crystal was relaxed beforehand in r²SCAN+rVV10 in VASP. The learned potential PET-MAD ranked its faces and endings, and with D3 chose the arrangement, and but for magnetic metals and some other magnets set the film's thinning and inner displacements and each slab's far face, which DFT holds as they are. r²SCAN+rVV10 in our DFT code (PAW, 480 eV, dipole correction) relaxed up to 6 Å on each side of the interface, and the same atoms of each slab alone, for up to three pairs of endings. The values are those of the pair with the highest work of separation less the cost of its two cuts, which is the potential's less what the bare slabs gain in DFT. Band edges are those of the unstrained bulk crystals in HSE06, plus any spin–orbit shift from r²SCAN in VASP, lined up by the atoms' potentials in each slab's middle, and followed to the interface along any field there.", "check_against_measurements": {"summary": "The valence offsets were compared with published measurements on 103 pairs, whatever face was measured, and the conduction offsets on 40, many of them derived from measured gaps. They were 0.91 and 0.93 eV off (root mean square). Half of the valence offsets were within 0.38 eV, but 19 missed by over 1 eV, and the worst by 3.9 eV. Sorted afterwards, those with a face that is said to be made neutral by a partly filled plane, or with a warning of a field, did no better than predicting no change, and those with a gap of over 6 eV were about 1.2 eV off. The work and the dipole are unchecked. About a fifth of the library was added after this comparison: most of its magnets, ordered alloys and semimetals, every crystal of over 24 atoms, and those with Pr, Nd or a noble gas.", "properties": {"valence offset": {"bar": "missed, with a mean error in a change of 0.92 eV, against a bar of 0.35 and 1.76 for predicting no change", "least_change_taken_as_resolved": "0.95 eV"}, "conduction offset": {"bar": "missed, with a mean error in a change of 0.70 eV, against a bar of 0.35 and 1.42 for predicting no change", "least_change_taken_as_resolved": "0.95 eV"}}}, "known_limit": "Our DFT code often warns that a k-mesh, which is shifted off Γ, lacks the crystal's symmetry. For 107 bulk crystals with that warning, the HSE06 gaps were within 0.1 eV of VASP's. Its effect on the slabs is untested.", "warnings": ["Nothing tests how far the two crystals would react in time, or whether this interface could be grown. Other faces, endings or oxygen contents can give very different values."], "caution": "Some of these results are doubtful; see the notes after them.", "substrate": {"formula": "CuGaTe2", "space_group": "I-42d", "lattice_lengths_A": [6.003, 6.003, 11.971], "face": "(110)", "cells_in_the_ending": 1, "outer_planes_before_relaxing": "CuGaTe₂, CuGaTe₂ at 2.2 Å", "on_the_relaxed_bare_face": "each element's outermost atom lies at a depth of 0.0 Å for Te, 0.9 Å for Ga and 0.9 Å for Cu", "hse06_gap_eV": 1.2, "r2scan_rvv10_gap_without_spin_orbit_coupling_eV": 0.78, "spin_orbit_coupling_included": true, "bare_ionisation_energy_eV": 4.98, "bare_electron_affinity_eV": 3.78}, "film": {"formula": "AlF3", "space_group": "R-3c", "lattice_lengths_A": [4.795, 4.795, 12.48], "face": "(10-14)", "cells_in_the_ending": 1, "outer_planes_before_relaxing": "F, F at 0.5 Å, Al₂F₂ at 1.5 Å, F₂ at 2.5 Å (the cut goes through a plane of F₂, and leaves it partly filled, with F)", "on_the_relaxed_bare_face": "each element's outermost atom lies at a depth of 0.0 Å for F and 1.5 Å for Al", "note": "The lattice lengths are the unstrained crystal's, and the bare levels the strained film's.", "hse06_gap_eV": 10.75, "r2scan_rvv10_gap_without_spin_orbit_coupling_eV": 9.22, "spin_orbit_coupling_included": false, "bare_ionisation_energy_eV": 14.26, "bare_electron_affinity_eV": 3.51}, "fit": "3 cells of AlF₃(10-14) on 2 of CuGaTe₂(110), with [3-2-1-1] along [1-10], in 101.6 Å² and 280 atoms; the film is strained by +2.0% and +0.0% in the plane and −0.8% along its normal", "values": {"valence_offset_eV": -7.39, "conduction_offset_eV": 2.15, "work_of_separation_J_per_m2": 0.44, "shortest_distance_across_A": 2.07, "interface_dipole_eV": 1.89, "alignment": "straddling (type I), with the lower conduction edge in CuGaTe₂ and the higher valence edge in CuGaTe₂"}, "standard_errors": {"work_of_separation_J_per_m2": 0.01, "shortest_distance_across_A": 0.04}, "definitions": {"valence_offset_eV": "The film's valence edge less the substrate's.", "conduction_offset_eV": "The film's conduction edge less the substrate's.", "work_of_separation_J_per_m2": "The energy to part the interface into two relaxed slabs, with the film still strained.", "shortest_distance_across_A": "The shortest distance between an atom of the substrate and one of the film.", "interface_dipole_eV": "How far joining raises the film's levels against the substrate's, from where a common vacuum level puts them.", "standard_errors": "Rough allowances for tied endings, a field in a slab, charge in r²SCAN's bands or a semimetal's gap on the k-mesh. They aren't statistical, and leave out the method's own error."}, "search": ["the learned potential PET-MAD, with D3's dispersion, relaxed 96 placings of 3 pairs of endings, and has a work of separation of 0.45 J/m² for this one", "CuGaTe₂ ends, before relaxing and in one cell of its face, in CuGaTe₂, CuGaTe₂ at 2.2 Å", "AlF₃ ends, before relaxing and in one cell of its face, in F, F at 0.5 Å, Al₂F₂ at 1.5 Å, F₂ at 2.5 Å (the cut goes through a plane of F₂, and leaves it partly filled, with F)"], "other_endings": ["in the same DFT with AlF₃ ending in F₂, Al₂F₂ at 1.0 Å, F₂ at 2.0 Å, F₂ at 2.5 Å, which ranks 0.02 J/m² behind: valence offset −7.40 eV, conduction offset +2.14 eV, dipole +1.89 eV and work of separation 0.42 J/m², with a bare ionisation energy of 14.27 eV for AlF₃ and F–Ga nearest across (its joined cell's furthest atom, of F, moved 2.38 Å; less sure, for a rearranged joined cell)", "in the same DFT with AlF₃ ending in F₂, Al₂F₂ at 1.5 Å, F₂ at 2.5 Å, F₂ at 3.0 Å, which ranks 0.31 J/m² behind: valence offset −8.91 eV, conduction offset +0.64 eV, dipole +0.35 eV and work of separation 0.14 J/m², with a bare ionisation energy of 14.23 eV for AlF₃ and F–Te nearest across (its joined cell's furthest atom, of F, moved 2.19 Å; less sure, for a rearranged joined cell and a rearranged bare slab)", "another pair of endings ties with the first, in this ranking or in the potential's alone, so its values could have come first"], "bonding": "shortest distance across 2.07 Å (F–Ga, the film's atom first); contacts within 1.17 times their covalent radii and 0.7 Å of both atoms' shortest: F–Ga 1.0 per nm² at 2.07 Å, F–Cu 1.0 per nm² at 2.19 Å, Al–Te 2.0 per nm² at 2.78–2.86 Å", "structure": {"cell_A": [[4.911, 6.925, 0.0], [-9.765, 6.925, 0.0], [0.0, 0.0, 57.6]], "symbols": "Te Cu Ga Te Te Cu Ga Te Te Cu Ga Te Te Cu Ga Te Te Cu Ga Te Te Cu Ga Te Te Cu Ga Te Te Cu Ga Te Te Cu Ga Te Te Cu Ga Te Te Cu Ga Te Te Cu Ga Te Te Cu Ga Te Te Cu Ga Te Te Cu Ga Te Te Cu Ga Te Te Cu Ga Te Te Cu Ga Te Te Cu Ga Te Te Cu Ga Te Te Cu Ga Te Te Cu Ga Te F F Al Al F F F F F F Al Al F F F F F F Al Al F F F F F F Al Al F F F F F F Al Al F F F F F F Al Al F F F F F F Al Al F F F F F F Al Al F F F F F F Al Al F F F F F F Al Al F F F F F F Al Al F F F F F F Al Al F F F F F F Al Al F F F F F F Al Al F F F F F F Al Al F F F F F F Al Al F F F F F F Al Al F F F F F F Al Al F F F F F F Al Al F F F F F F Al Al F F F F F F Al Al F F F F F F Al Al F F F F F F Al Al F F F F F F Al Al F F F F", "substrate_atoms": 88, "positions_from_the_learned_potential_A": [[-0.09, 2.7, 7.49], [2.1, 3.82, 8.18], [4.43, 7.13, 8.15], [2.34, 6.11, 7.21], [-6.1, 9.44, 9.66], [1.43, 6.84, 9.5], [-3.67, 10.45, 9.69], [-1.1, 6.15, 9.75], [2.49, 6.08, 11.74], [-0.0, 0.01, 11.8], [-7.31, 10.37, 11.8], [-0.03, 2.58, 11.85], [-1.23, 6.02, 13.88], [-1.21, 3.46, 13.93], [-6.1, 6.92, 13.93], [-6.06, 9.56, 13.98], [0.04, 2.64, 16.0], [2.46, 3.46, 16.05], [0.0, 0.0, 16.05], [2.43, 6.02, 16.1], [-6.12, 9.48, 18.12], [-6.1, 6.92, 18.17], [-1.21, 3.46, 18.17], [-1.18, 6.1, 18.22], [2.49, 6.1, 20.24], [0.0, 0.0, 20.29], [2.46, 3.46, 20.29], [-0.02, 2.56, 20.34], [-1.23, 6.02, 22.37], [-1.21, 3.46, 22.42], [-6.1, 6.92, 22.42], [-6.06, 9.56, 22.46], [-0.0, 2.67, 24.52], [2.41, 3.52, 24.49], [-0.02, 0.03, 24.51], [2.42, 6.07, 24.62], [-6.07, 9.51, 26.5], [1.33, 6.93, 26.81], [-1.29, 3.45, 26.74], [-1.1, 6.09, 26.69], [2.25, 6.05, 29.05], [4.54, 6.67, 28.34], [2.25, 3.58, 28.4], [0.04, 2.25, 28.69], [-2.51, 9.63, 7.49], [-5.24, 3.82, 8.18], [-2.91, 7.13, 8.15], [-5.0, 6.11, 7.21], [1.24, 9.44, 9.66], [-5.91, 6.84, 9.5], [-1.24, 3.53, 9.69], [-8.44, 6.15, 9.75], [-4.85, 6.08, 11.74], [-2.43, 6.94, 11.8], [0.03, 10.37, 11.8], [-2.46, 9.5, 11.85], [-3.66, 12.94, 13.88], [-3.64, 10.39, 13.93], [1.24, 6.92, 13.93], [-3.63, 2.64, 13.98], [-2.39, 9.56, 16.0], [0.03, 10.39, 16.05], [-2.43, 6.92, 16.05], [-4.9, 6.02, 16.1], [1.22, 9.48, 18.12], [1.24, 6.92, 18.17], [-3.64, 10.39, 18.17], [-8.52, 6.1, 18.22], [-4.85, 6.1, 20.24], [-2.43, 6.92, 20.29], [0.03, 10.39, 20.29], [-2.45, 9.48, 20.34], [-3.66, 12.94, 22.37], [-3.64, 10.39, 22.42], [1.24, 6.92, 22.42], [-3.63, 2.64, 22.46], [-2.37, 9.52, 24.47], [0.05, 10.37, 24.57], [-2.41, 6.89, 24.56], [-4.9, 6.01, 24.58], [1.16, 9.5, 26.7], [-6.1, 6.97, 26.63], [-3.59, 10.4, 26.64], [-8.47, 6.08, 26.59], [-4.88, 6.38, 28.76], [-2.62, 7.3, 28.29], [-4.91, 3.75, 28.84], [-2.48, 9.75, 28.93], [-3.18, 3.76, 50.39], [-0.24, 5.91, 50.33], [-3.46, 4.11, 48.81], [-0.2, 5.3, 48.8], [-1.99, 5.14, 48.66], [1.6, 5.39, 48.69], [-0.07, 3.73, 47.96], [-4.34, 5.41, 47.95], [-2.84, 3.23, 47.41], [-0.25, 6.38, 47.39], [-1.15, 7.56, 46.41], [-4.41, 6.37, 46.41], [1.95, 3.97, 46.38], [-2.61, 6.52, 46.39], [-4.28, 4.87, 45.43], [-0.39, 4.19, 45.44], [-0.57, 6.71, 44.92], [-2.87, 2.79, 44.92], [-3.72, 4.03, 43.93], [-0.46, 5.19, 43.93], [-2.25, 5.06, 43.91], [1.33, 5.32, 43.93], [-0.35, 3.69, 42.93], [-4.59, 5.28, 42.93], [-3.16, 3.18, 42.44], [-0.54, 6.2, 42.44], [-1.4, 7.45, 41.45], [-4.67, 6.3, 41.45], [1.69, 3.86, 41.44], [-2.88, 6.42, 41.45], [-4.56, 4.79, 40.46], [-0.65, 4.07, 40.46], [-0.84, 6.6, 39.97], [-3.13, 2.69, 39.97], [-3.99, 3.94, 38.98], [-0.73, 5.09, 38.98], [-2.52, 4.97, 38.96], [1.06, 5.22, 38.98], [-0.62, 3.59, 37.98], [-4.86, 5.18, 37.98], [-3.43, 3.09, 37.49], [-0.81, 6.11, 37.49], [-1.67, 7.35, 36.5], [-4.94, 6.2, 36.5], [1.42, 3.77, 36.49], [-3.14, 6.33, 36.5], [1.69, 7.04, 35.44], [-0.92, 4.01, 35.59], [-1.07, 6.52, 35.02], [-3.4, 2.6, 35.01], [-4.25, 3.88, 34.09], [-0.97, 4.97, 34.12], [-2.77, 4.91, 34.08], [0.83, 5.1, 34.05], [-0.87, 3.42, 33.21], [1.45, 7.33, 32.85], [-3.61, 3.08, 32.61], [-0.95, 5.94, 32.61], [-1.78, 7.07, 31.62], [1.33, 8.61, 31.58], [1.14, 3.73, 31.53], [-3.35, 6.2, 31.6], [-1.4, 4.02, 30.84], [1.17, 9.2, 29.96], [-4.8, 8.38, 50.39], [-1.86, 10.53, 50.33], [-5.08, 8.73, 48.81], [-1.82, 9.92, 48.8], [-3.6, 9.76, 48.66], [-0.02, 10.01, 48.69], [-1.69, 8.35, 47.96], [-5.96, 10.02, 47.95], [-4.46, 7.84, 47.41], [-1.87, 10.99, 47.39], [-2.77, 12.18, 46.41], [-6.02, 10.99, 46.41], [0.33, 8.58, 46.38], [-4.23, 11.13, 46.39], [-5.9, 9.48, 45.43], [-2.01, 8.81, 45.44], [-2.19, 11.32, 44.92], [-4.48, 7.4, 44.92], [-5.34, 8.65, 43.93], [-2.08, 9.81, 43.93], [-3.87, 9.68, 43.91], [-0.29, 9.93, 43.93], [-1.97, 8.3, 42.93], [-6.2, 9.89, 42.93], [-4.78, 7.8, 42.44], [-2.16, 10.82, 42.44], [-3.02, 12.07, 41.45], [-6.29, 10.91, 41.45], [0.07, 8.48, 41.44], [-4.49, 11.04, 41.45], [-6.18, 9.41, 40.46], [-2.27, 8.69, 40.46], [-2.46, 11.22, 39.97], [-4.75, 7.31, 39.97], [-5.61, 8.56, 38.98], [-2.35, 9.71, 38.98], [-4.14, 9.59, 38.96], [-0.55, 9.84, 38.98], [-2.24, 8.21, 37.98], [-6.47, 9.8, 37.98], [-5.05, 7.71, 37.49], [-2.42, 10.72, 37.49], [-3.29, 11.97, 36.5], [-6.55, 10.82, 36.5], [-0.2, 8.38, 36.49], [-4.76, 10.95, 36.5], [-4.84, 4.66, 35.57], [-2.51, 8.56, 35.41], [-2.75, 11.11, 34.97], [-5.01, 7.19, 34.97], [-5.86, 8.4, 33.97], [-2.61, 9.62, 33.97], [-4.39, 9.44, 33.92], [-0.82, 9.76, 33.95], [-2.51, 8.16, 32.83], [-5.11, 5.15, 33.17], [-5.32, 7.56, 32.4], [-2.73, 10.64, 32.43], [-3.57, 11.93, 31.52], [-5.14, 5.93, 31.55], [-0.42, 8.27, 31.63], [-5.04, 10.88, 31.5], [-1.42, 6.73, 30.03], [-5.05, 4.27, 30.89], [3.35, 6.07, 50.39], [-8.39, 8.22, 50.33], [3.07, 6.42, 48.81], [-8.35, 7.61, 48.8], [-0.37, 0.53, 48.66], [-6.55, 7.7, 48.69], [-8.22, 6.04, 47.96], [2.19, 7.71, 47.95], [3.69, 5.54, 47.41], [-8.4, 8.68, 47.39], [0.47, 2.95, 46.41], [2.12, 8.68, 46.41], [-6.2, 6.27, 46.38], [-0.99, 1.9, 46.39], [2.25, 7.17, 45.43], [-8.54, 6.5, 45.44], [1.04, 2.09, 44.92], [-6.1, 12.02, 44.92], [2.81, 6.34, 43.93], [-8.61, 7.5, 43.93], [4.28, 7.37, 43.91], [-6.81, 7.63, 43.93], [-3.59, 12.92, 42.93], [1.94, 7.58, 42.93], [3.37, 5.49, 42.44], [1.08, 1.59, 42.44], [0.22, 2.83, 41.45], [1.86, 8.6, 41.45], [-6.46, 6.17, 41.44], [-1.26, 1.81, 41.45], [1.97, 7.1, 40.46], [-8.79, 6.38, 40.46], [0.78, 1.98, 39.97], [3.4, 5.0, 39.97], [2.54, 6.25, 38.98], [-8.88, 7.4, 38.98], [4.01, 7.28, 38.96], [-7.08, 7.53, 38.98], [-3.86, 12.83, 37.98], [1.67, 7.49, 37.98], [3.1, 5.4, 37.49], [0.81, 1.49, 37.49], [-0.05, 2.74, 36.5], [1.59, 8.51, 36.5], [-6.73, 6.08, 36.49], [-1.53, 1.71, 36.5], [-6.43, 9.33, 35.42], [-4.13, 13.21, 35.43], [0.51, 1.91, 34.98], [3.14, 4.92, 34.99], [2.28, 6.16, 34.01], [-9.16, 7.37, 33.97], [3.73, 7.21, 33.96], [-7.37, 7.44, 33.94], [-4.17, 12.82, 32.91], [-6.74, 9.61, 32.93], [2.85, 5.3, 32.49], [0.49, 1.46, 32.41], [-0.46, 2.83, 31.58], [-6.83, 10.71, 31.59], [-6.93, 5.89, 31.47], [-1.81, 1.58, 31.47], [-4.09, 12.73, 30.12], [-6.73, 9.75, 30.14]], "relaxed_positions_A": [[-0.09, 2.7, 7.49], [2.1, 3.82, 8.18], [4.43, 7.13, 8.15], [2.34, 6.11, 7.21], [-6.1, 9.44, 9.66], [1.43, 6.84, 9.5], [-3.67, 10.45, 9.69], [-1.1, 6.15, 9.75], [2.49, 6.08, 11.74], [0.0, 0.01, 11.8], [-7.31, 10.37, 11.8], [-0.03, 2.58, 11.85], [-1.23, 6.02, 13.88], [-1.21, 3.46, 13.93], [-6.1, 6.92, 13.93], [-6.06, 9.56, 13.98], [0.04, 2.64, 16.0], [2.46, 3.46, 16.05], [0.0, 0.0, 16.05], [2.43, 6.02, 16.1], [-6.12, 9.48, 18.12], [-6.1, 6.92, 18.17], [-1.21, 3.46, 18.17], [-1.18, 6.1, 18.22], [2.49, 6.1, 20.24], [0.0, 0.0, 20.29], [2.46, 3.46, 20.29], [-0.02, 2.56, 20.34], [-1.23, 6.02, 22.37], [-1.21, 3.46, 22.42], [-6.1, 6.92, 22.42], [-6.06, 9.56, 22.46], [-0.01, 2.67, 24.55], [2.4, 3.52, 24.48], [-0.03, 0.03, 24.5], [2.42, 6.06, 24.62], [-6.08, 9.49, 26.48], [1.32, 6.91, 26.8], [-1.32, 3.47, 26.76], [-1.13, 6.12, 26.71], [2.25, 5.98, 29.08], [4.51, 6.68, 28.35], [2.24, 3.53, 28.37], [0.01, 2.23, 28.73], [-2.51, 9.63, 7.49], [-5.24, 3.82, 8.18], [-2.91, 7.13, 8.15], [-5.0, 6.11, 7.21], [1.24, 9.44, 9.66], [-5.91, 6.84, 9.5], [-1.24, 3.53, 9.69], [-8.44, 6.15, 9.75], [-4.85, 6.08, 11.74], [-2.43, 6.94, 11.8], [0.03, 10.37, 11.8], [-2.46, 9.5, 11.85], [-3.66, 12.94, 13.88], [-3.64, 10.39, 13.93], [1.24, 6.92, 13.93], [-3.63, 2.64, 13.98], [-2.39, 9.56, 16.0], [0.03, 10.39, 16.05], [-2.43, 6.92, 16.05], [-4.9, 6.02, 16.1], [1.22, 9.48, 18.12], [1.24, 6.92, 18.17], [-3.64, 10.39, 18.17], [-8.52, 6.1, 18.22], [-4.85, 6.1, 20.24], [-2.43, 6.92, 20.29], [0.03, 10.39, 20.29], [-2.45, 9.48, 20.34], [-3.66, 12.94, 22.37], [-3.64, 10.39, 22.42], [1.24, 6.92, 22.42], [-3.63, 2.64, 22.46], [-2.37, 9.52, 24.48], [0.05, 10.36, 24.58], [-2.41, 6.89, 24.54], [-4.9, 5.99, 24.59], [1.15, 9.47, 26.71], [-6.15, 6.96, 26.59], [-3.6, 10.38, 26.64], [-8.52, 6.06, 26.6], [-4.92, 6.41, 28.76], [-2.65, 7.32, 28.31], [-4.94, 3.79, 28.78], [-2.51, 9.78, 28.97], [-3.18, 3.76, 50.34], [-0.24, 5.91, 50.28], [-3.46, 4.11, 48.76], [-0.2, 5.3, 48.75], [-1.99, 5.14, 48.61], [1.6, 5.39, 48.63], [-0.07, 3.73, 47.91], [-4.34, 5.4, 47.89], [-2.84, 3.22, 47.35], [-0.26, 6.37, 47.34], [-1.15, 7.56, 46.36], [-4.41, 6.37, 46.35], [1.95, 3.96, 46.32], [-2.61, 6.51, 46.33], [-4.29, 4.86, 45.37], [-0.39, 4.19, 45.38], [-0.58, 6.7, 44.87], [-2.87, 2.79, 44.87], [-3.72, 4.03, 43.87], [-0.46, 5.19, 43.87], [-2.25, 5.06, 43.86], [1.33, 5.31, 43.87], [-0.35, 3.68, 42.88], [-4.59, 5.27, 42.88], [-3.16, 3.18, 42.39], [-0.54, 6.2, 42.39], [-1.4, 7.45, 41.4], [-4.67, 6.29, 41.4], [1.69, 3.86, 41.39], [-2.88, 6.42, 41.4], [-4.56, 4.79, 40.4], [-0.65, 4.07, 40.4], [-0.84, 6.6, 39.91], [-3.13, 2.69, 39.91], [-3.99, 3.94, 38.92], [-0.73, 5.09, 38.92], [-2.52, 4.97, 38.91], [1.06, 5.22, 38.92], [-0.62, 3.59, 37.93], [-4.86, 5.18, 37.93], [-3.43, 3.09, 37.44], [-0.81, 6.1, 37.44], [-1.67, 7.35, 36.45], [-4.94, 6.2, 36.45], [1.42, 3.77, 36.44], [-3.15, 6.33, 36.45], [1.7, 7.03, 35.41], [-0.93, 4.0, 35.55], [-1.08, 6.5, 34.99], [-3.41, 2.61, 34.98], [-4.25, 3.88, 34.03], [-0.96, 4.95, 34.06], [-2.75, 4.89, 34.05], [0.84, 5.11, 34.04], [-0.84, 3.41, 33.17], [1.45, 7.33, 32.83], [-3.6, 3.05, 32.59], [-0.95, 5.95, 32.59], [-1.78, 7.08, 31.58], [1.34, 8.59, 31.53], [1.13, 3.75, 31.52], [-3.34, 6.23, 31.58], [-1.45, 4.04, 30.85], [1.18, 9.16, 29.93], [-4.8, 8.37, 50.34], [-1.86, 10.52, 50.28], [-5.08, 8.73, 48.76], [-1.82, 9.92, 48.75], [-3.61, 9.76, 48.61], [-0.02, 10.01, 48.63], [-1.69, 8.35, 47.91], [-5.96, 10.02, 47.89], [-4.46, 7.84, 47.35], [-1.87, 10.99, 47.34], [-2.77, 12.18, 46.36], [-6.03, 10.98, 46.35], [0.33, 8.58, 46.32], [-4.23, 11.13, 46.33], [-5.9, 9.48, 45.37], [-2.01, 8.81, 45.38], [-2.19, 11.32, 44.87], [-4.49, 7.4, 44.87], [-5.34, 8.65, 43.87], [-2.08, 9.8, 43.87], [-3.87, 9.68, 43.86], [-0.29, 9.93, 43.87], [-1.97, 8.3, 42.88], [-6.21, 9.89, 42.88], [-4.78, 7.8, 42.39], [-2.16, 10.82, 42.39], [-3.02, 12.06, 41.4], [-6.29, 10.91, 41.4], [0.07, 8.48, 41.39], [-4.5, 11.04, 41.4], [-6.18, 9.41, 40.4], [-2.27, 8.69, 40.4], [-2.46, 11.21, 39.91], [-4.75, 7.31, 39.91], [-5.61, 8.55, 38.92], [-2.35, 9.71, 38.92], [-4.14, 9.58, 38.91], [-0.56, 9.84, 38.92], [-2.24, 8.21, 37.93], [-6.47, 9.8, 37.93], [-5.05, 7.7, 37.44], [-2.43, 10.72, 37.44], [-3.29, 11.97, 36.45], [-6.56, 10.82, 36.45], [-0.2, 8.38, 36.44], [-4.76, 10.94, 36.45], [-4.83, 4.66, 35.53], [-2.52, 8.56, 35.38], [-2.74, 11.09, 34.95], [-5.03, 7.2, 34.94], [-5.85, 8.41, 33.89], [-2.61, 9.62, 33.91], [-4.39, 9.44, 33.91], [-0.82, 9.78, 33.93], [-2.49, 8.16, 32.81], [-5.09, 5.17, 33.13], [-5.32, 7.56, 32.38], [-2.76, 10.64, 32.42], [-3.57, 11.93, 31.46], [-5.13, 5.93, 31.49], [-0.41, 8.27, 31.6], [-5.05, 10.91, 31.42], [-1.41, 6.71, 30.0], [-5.02, 4.27, 30.86], [3.35, 6.07, 50.34], [-8.39, 8.22, 50.28], [3.07, 6.42, 48.76], [-8.35, 7.61, 48.75], [-0.37, 0.52, 48.61], [-6.55, 7.7, 48.63], [-8.22, 6.04, 47.91], [2.19, 7.71, 47.89], [3.69, 5.53, 47.35], [-8.4, 8.68, 47.34], [0.47, 2.94, 46.36], [2.12, 8.68, 46.35], [-6.2, 6.27, 46.32], [-1.0, 1.9, 46.33], [2.24, 7.17, 45.37], [-8.54, 6.5, 45.38], [1.04, 2.09, 44.87], [-6.1, 12.02, 44.87], [2.81, 6.34, 43.87], [-8.61, 7.5, 43.87], [4.28, 7.37, 43.86], [-6.82, 7.62, 43.87], [-3.59, 12.92, 42.88], [1.94, 7.58, 42.88], [3.36, 5.49, 42.39], [1.08, 1.58, 42.39], [0.22, 2.83, 41.4], [1.86, 8.6, 41.4], [-6.46, 6.17, 41.39], [-1.26, 1.8, 41.4], [1.97, 7.1, 40.4], [-8.8, 6.38, 40.4], [0.77, 1.98, 39.91], [3.4, 5.0, 39.91], [2.54, 6.25, 38.92], [-8.88, 7.4, 38.92], [4.01, 7.28, 38.91], [-7.08, 7.53, 38.92], [-3.86, 12.82, 37.93], [1.67, 7.49, 37.93], [3.1, 5.4, 37.44], [0.81, 1.49, 37.44], [-0.05, 2.74, 36.45], [1.59, 8.51, 36.45], [-6.73, 6.07, 36.44], [-1.53, 1.71, 36.45], [-6.42, 9.33, 35.39], [-4.12, 13.21, 35.39], [0.51, 1.91, 34.95], [3.15, 4.94, 34.97], [2.28, 6.16, 33.95], [-9.15, 7.37, 33.9], [3.74, 7.21, 33.95], [-7.36, 7.46, 33.91], [-4.15, 12.81, 32.89], [-6.71, 9.63, 32.87], [2.86, 5.29, 32.48], [0.49, 1.46, 32.38], [-0.46, 2.83, 31.5], [-6.84, 10.73, 31.5], [-6.92, 5.86, 31.47], [-1.8, 1.57, 31.46], [-4.09, 12.83, 30.14], [-6.75, 9.68, 30.13]], "largest_force_eV_per_A": 0.123}, "notes_on_the_results": {"warnings": ["AlF₃'s bare levels, and so the dipole, are those of its partly filled plane, and may be far from a real surface's. So may the line-up, where the crystals hardly bond.", "The joined cell has rearranged, moving an atom of F in AlF₃ by 3.0 Å, and another search could end elsewhere.", "Alone, the slab of AlF₃ has rearranged, moving an atom of F by 1.9 Å. Its bare levels are that slab's, and the work is measured against it."]}, "run_times": ["structure search with the learned potential PET-MAD and D3 (280 atoms): 2,576 s on 16 vCPUs (AMD EPYC).", "r²SCAN+rVV10 potentials and edges of a bulk crystal in our DFT code, 2 runs (8 atoms): 8 to 9 s each on 16 vCPUs (AMD EPYC).", "HSE06 band edges of a bulk crystal in our DFT code, 2 runs (8 atoms): 10 to 24 s each on 16 vCPUs (Intel Xeon).", "r²SCAN+rVV10 relaxation of a slab in our DFT code, 7 runs (88 to 280 atoms): 179 to 3,267 s each on 16 vCPUs (AMD EPYC, Intel Xeon).", "r²SCAN+rVV10 single point of a slab in our DFT code, 3 runs (280 atoms): 247 to 299 s each on 60 vCPUs (AMD EPYC, Intel Xeon).", "r²SCAN+rVV10 single point of a slab in our DFT code, 4 runs (88 to 192 atoms): 102 to 152 s each on 16 vCPUs (AMD EPYC)."]}